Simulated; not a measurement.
{"property": "local vibrational modes of a defect", "host": "zinc-blende GaP", "formula": "GaP", "defect": "Mg on a site of Ga paired with O on a site of P", "symbol": "Mg_Ga–O_P", "charge": "-1", "space_group_of_the_host": "F-43m", "series": ["Local modes of O on a site of P paired with another defect, in zinc-blende GaP", "Local modes of Mg_Ga–O_P in zinc-blende GaP, by charge", "Local modes of Mg_Ga–O_P(-1) across hosts"], "method": "Every value is calculated by DFT, and not measured, in the plane-wave PAW program VASP 6.6.1, and is in the meta-GGA r²SCAN unless it's under another method's name. The cell has 64 sites, on the lattice of r²SCAN in our DFT code, with a shifted 2×2×2 k-mesh, a cutoff of 500 eV and the PAW files Ga_d_GW, Mg, O_GW_new and P_GW. Its charge has a uniform background, and its forces no correction for that. Each run began with a rough one in PBEsol, from neutral atoms, whose mismatch in charge can set off a BRMIX warning there. The form and spin that it starts from were the lowest at this charge in HSE06, in a search of many sites, shapes and spins in our DFT code, on an earlier build, in which this charge is stable for some Fermi levels. That leaves out states whose carrier spreads into the host's bands. Such a search misses a lower form in about 4% of cases. r²SCAN relaxed that start, and moved each light atom (O#1 and Mg#2) by ±0.02 Å along three axes. The other force constants began as the perfect supercell's in r²SCAN, with guessed springs for new bonds. Those that a local mode needs were then calculated, by further moves along it, until at least 95% of it lay along calculated moves. That analysis is by our own code. To compare methods, r²SCAN, the screened hybrid HSE06 and the GGAs PBEsol and RPBE were each set to relax the defect in a cell of 64 sites with one k-point, and to move it there along the highest of those modes, up to three (only the highest of a degenerate set), allowing for a small change in their shape. All keep that one lattice. Each method's own would change its values. There is no dispersion term, spin–orbit coupling, temperature or zero-point expansion of the lattice.", "lab_check": "For modes of heavier atoms, r²SCAN passed a check against 45 measured lines in semiconductors, with none in an oxide. It found no mode for one. Its harmonic values of the rest were 2.0% off on average and 9% at worst, and its changes between defects in one host were 8% off, with the right sign in 269 of the 270 that were over 3%. HSE06 was about 2% off, and PBEsol and RPBE 3 to 4% too low. Over both H and heavier atoms, 45 isotope shifts were 4.6% off. Most of the measured lines were read in abstracts, reviews and tables, and no mode in a gap of the host's bands was among them.", "known_error": "No larger cell was tried in this host. In silicon, a cell of this size with this k-mesh mostly gave wavenumbers up to 3% lower than one of 216 sites, and another structure for H beside Pt or Ag. Harder PAW files at 950 eV changed 115 defects' modes by 0.5% on average and 7% at most. Moving every atom changed three defects' by at most 0.2%. A mode near a band's edge can count as local in one cell and not in another, and one can be missed if it's weakly localised, above all in a gap, or if it lies mostly on a displaced neighbour. Under 1,000 cm⁻¹ HSE06's values, which come from its forces, are now and then rough. ", "definitions": "A local mode here lies outside the perfect crystal's phonon bands (over 1% above their top, or in a gap and 2.5% clear of them), and has at least 30% of its kinetic energy on the light atoms and their neighbours. The defect's other atoms may have modes of their own, which are given apart, and only where they were calculated and lie over 2% above the bands. The point group is that of the atoms within about 3 Å of the defect, to 0.05 Å. Modes that it makes degenerate are given as one, at their mean, since the cell's shape and its k-points can split them, and can lower the point group too. Wavenumbers are harmonic unless they're called anharmonic, and are for each element's commonest isotope. Whether a mode shows in infrared absorption or Raman scattering isn't calculated. A light atom's force constants and own wavenumbers are with every other atom held, along its three principal axes, and aren't lines of a spectrum. Its quartiles are those of the wavenumbers among which its kinetic energy along that axis is shared once all atoms move. Inside the host's bands these are rough, since they rest mostly on the perfect crystal's force constants, and are no sharp lines. A small v is a vacancy.", "notes": ["PBEsol has no values, as by our test it relaxed to another structure, or put the unpaired electrons elsewhere.", "RPBE has no values, as by our test it relaxed to another structure, or put the unpaired electrons elsewhere."], "structure_in_r²SCAN": {"shape": "One O lies 0.60 Å from a 4-fold site of P, with 2 Ga at 1.94 Å and 1 Mg at 2.00 Å. One Mg lies 0.52 Å from a 4-fold site of Ga, with 1 O at 2.00 Å and 3 P at 2.54 to 2.55 Å. Those two atoms are 2.00 Å apart.", "point_group": "Cs", "atoms_Å": {"O#1": "0.000 0.000 0.000", "Mg#2": "1.567 -0.875 0.875", "Ga#3": "-0.853 1.385 1.058", "Ga#4": "-0.853 -1.058 -1.386", "P#5": "0.524 -2.509 2.509", "P#6": "3.223 0.214 2.480", "P#7": "3.223 -2.479 -0.214", "Ga#8": "1.944 1.529 -1.529"}, "largest_force_left_eV/Å": 0.004}, "electrons_in_r²SCAN": {"net_spin_μB": 1, "moments_in_the_atoms'_spheres_μB": {"O#1": 0.07, "Ga#8": 0.24}, "least_gap_within_one_spin_at_the_k_point_eV": 0.98, "energies_of_other_net_spins_above_it_unrelaxed_with_64_sites_and_one_k_point_eV": {"3 μB": 2.19}}, "top_of_the_host's_phonon_bands_in_r²SCAN": "398 cm⁻¹, from the force constants of a perfect cell of 216 sites. Those lack the long-range field of the longest longitudinal optical waves, which may lie higher, or in a gap. Without that field a gap among the optical bands can also close, and a mode in it then isn't listed.", "local_modes": [{"r²SCAN_wavenumber_cm⁻¹": 503, "degeneracy": 1, "lies": "27% above the host's phonon bands", "motion": "It's shared by O#1 and Mg#2.", "shares_of_its_kinetic_energy": {"O#1": 0.74, "Mg#2": 0.22}, "moves_for_a_longest_of_1": {"O#1": "-0.86 0.38 -0.35", "Mg#2": "0.36 -0.20 0.19", "Ga#3": "0.04 -0.04 -0.01", "Ga#4": "0.04 0.01 0.04"}, "changes_of_bonds_with_those_moves": {"O#1–Ga#3": -0.51, "O#1–Ga#4": -0.47, "O#1–Mg#2": 1.44, "Mg#2–P#5": -0.11, "Mg#2–P#7": -0.31, "Mg#2–P#6": -0.31}, "direction_of_O#1's_move": "24° from a ⟨111⟩ direction", "isotopes_in_r²SCAN": [{"change": "¹⁸O in place of ¹⁶O at O#1", "wavenumber_cm⁻¹": 482, "shift_cm⁻¹": -20.7}, {"change": "²⁶Mg in place of ²⁴Mg at Mg#2", "wavenumber_cm⁻¹": 499, "shift_cm⁻¹": -4.2}], "by_method_with_64_sites_and_one_k_point_cm⁻¹": {"r²SCAN": 491, "HSE06": 491}, "methods'_range_as_%_of_their_mean": 0.1}, {"r²SCAN_wavenumber_cm⁻¹": 499, "degeneracy": 1, "lies": "26% above the host's phonon bands", "shares_of_its_kinetic_energy": {"O#1": 0.89, "Ga#4": 0.04, "Ga#3": 0.04}, "moves_for_a_longest_of_1": {"O#1": "0.01 0.70 0.71", "Mg#2": "-0.01 -0.04 -0.04", "Ga#3": "0.04 -0.07 -0.06", "Ga#4": "-0.04 -0.06 -0.07"}, "changes_of_bonds_with_those_moves": {"O#1–Ga#3": -0.98, "O#1–Ga#4": 1.0}, "direction_of_O#1's_move": "1° from a ⟨110⟩ direction", "isotopes_in_r²SCAN": [{"change": "¹⁸O in place of ¹⁶O at O#1", "wavenumber_cm⁻¹": 474, "shift_cm⁻¹": -25.4}], "by_method_with_64_sites_and_one_k_point_cm⁻¹": {"r²SCAN": 497, "HSE06": 496}, "methods'_range_as_%_of_their_mean": 0.2}, {"r²SCAN_wavenumber_cm⁻¹": 282, "degeneracy": 1, "lies": "in the gap between the host's phonon bands, from 255 to 329 cm⁻¹", "shares_of_its_kinetic_energy": {"Mg#2": 0.2, "Ga#3": 0.1, "Ga#4": 0.1, "P#6": 0.1, "P#7": 0.1, "O#1": 0.05}, "moves_for_a_longest_of_1": {"O#1": "0.56 0.18 -0.18", "Mg#2": "0.80 -0.41 0.43", "Ga#3": "-0.26 0.27 0.19", "Ga#4": "-0.26 -0.19 -0.27", "P#5": "-0.13 -0.11 0.12", "P#6": "0.40 0.27 0.39", "P#7": "0.40 -0.39 -0.27", "Ga#8": "0.08 0.06 -0.06"}, "changes_of_bonds_with_those_moves": {"O#1–Ga#3": 0.63, "O#1–Ga#4": 0.63, "O#1–Mg#2": 0.71}, "isotopes_in_r²SCAN": [{"change": "¹⁸O in place of ¹⁶O at O#1", "wavenumber_cm⁻¹": 281, "shift_cm⁻¹": -0.8}, {"change": "²⁶Mg in place of ²⁴Mg at Mg#2", "wavenumber_cm⁻¹": 279, "shift_cm⁻¹": -2.4}], "by_method_with_64_sites_and_one_k_point_cm⁻¹": {"r²SCAN": 281, "HSE06": 283}, "methods'_range_as_%_of_their_mean": 0.6}], "light_atoms_in_r²SCAN": [{"atom": "O#1", "neighbours_Å": {"Ga#3": 1.941, "Ga#4": 1.941, "Mg#2": 1.997}, "principal_axes": [{"axis": "0.00 0.71 0.71", "force_constant_eV/Å²": 13.3, "own_wavenumber_cm⁻¹": 475, "quartiles_cm⁻¹": [500, 500, 500]}, {"axis": "0.86 -0.36 0.36", "force_constant_eV/Å²": 12.0, "own_wavenumber_cm⁻¹": 451, "quartiles_cm⁻¹": [390, 500, 500]}, {"axis": "0.51 0.61 -0.61", "force_constant_eV/Å²": 2.84, "own_wavenumber_cm⁻¹": 220, "quartiles_cm⁻¹": [190, 220, 250]}]}, {"atom": "Mg#2", "neighbours_Å": {"O#1": 1.997, "P#5": 2.535, "P#7": 2.55, "P#6": 2.55}, "principal_axes": [{"axis": "-0.86 0.36 -0.36", "force_constant_eV/Å²": 10.2, "own_wavenumber_cm⁻¹": 341, "quartiles_cm⁻¹": [220, 330, 390]}, {"axis": "0.00 0.71 0.71", "force_constant_eV/Å²": 6.22, "own_wavenumber_cm⁻¹": 266, "quartiles_cm⁻¹": [200, 240, 340]}, {"axis": "0.51 0.61 -0.61", "force_constant_eV/Å²": 5.38, "own_wavenumber_cm⁻¹": 247, "quartiles_cm⁻¹": [140, 220, 340]}]}], "bonds_by_method_with_64_sites_and_one_k_point_Å": {"mean from O#1 to Ga#3 and Ga#4": {"r²SCAN": 1.945, "HSE06": 1.937}, "Mg#2–O#1": {"r²SCAN": 2.005, "HSE06": 2.007}}, "host_crystal": {"primitive_cell_Å": ["2.7260 -2.7260 0.0000", "-2.7260 0.0000 -2.7260", "2.7260 2.7260 0.0000"], "supercell_matrices": {"64 sites": [[-2, -4, -2], [-2, 0, 2], [-2, 0, -2]]}}, "run_times": ["r²SCAN relaxation, force constants and local modes, in VASP, in the small cell, on a 2×2×2 k-mesh (64 atoms): 8,176 s on 32 vCPUs (Intel Xeon).", "r²SCAN relaxation and displacements, in VASP, in the small cell (64 atoms): 2,284 s on 16 vCPUs (AMD EPYC).", "HSE06 relaxation and displacements, in VASP, in the small cell (64 atoms): 4,078 s on 32 vCPUs (Intel Xeon).", "PBEsol relaxation and displacements, in VASP, in the small cell (64 atoms): 4,461 s on 16 vCPUs (AMD EPYC).", "RPBE relaxation and displacements, in VASP, in the small cell (64 atoms): 1,197 s on 16 vCPUs (AMD EPYC).", "r²SCAN single point at another spin, in VASP, in the small cell (64 atoms): 198 s on 16 vCPUs (AMD EPYC)."]}